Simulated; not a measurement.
{"formula": "LaY3O6", "space_group": "C2", "property": "band gap", "method": {"name": "HSE06, without phonons or spin–orbit coupling, but for the values that name the coupling", "program": "dft"}, "notes": ["HSE06's band edges were sought on its k-mesh, at points where the ground state's bands lie at or near their edges, and where its own levels pointed to a narrower gap. So a place that symmetry doesn't fix is usually taken from those bands, and is only rough.", "Coordinates of k are in the reciprocal axes of the conventional cell."], "structure": {"cell": {"a": 15.293, "b": 10.789, "c": 10.785, "beta": 134.85}, "sites": [["La", "2a", 0, 0, 0], ["La", "2a", 0, 0.4939, 0], ["La", "4c", 0.03, 0.7764, 0.2831], ["Y", "2b", 0, 0.0609, 0.5], ["Y", "2b", 0, 0.5543, 0.5], ["Y", "4c", 0.0344, 0.2758, 0.7812], ["Y", "4c", 0.2415, 0.2789, 0.7386], ["Y", "4c", 0.2485, 0.5261, 0.9667], ["Y", "4c", 0.2487, 0.0262, 0.5339], ["Y", "4c", 0.2497, 0.2742, 0.249], ["O", "4c", 0.1056, 0.4049, 0.7045], ["O", "4c", 0.114, 0.1517, 0.0087], ["O", "4c", 0.1152, 0.1755, 0.4747], ["O", "4c", 0.1156, 0.9096, 0.5266], ["O", "4c", 0.1232, 0.3699, 0.2684], ["O", "4c", 0.1227, 0.6482, 0.2189], ["O", "4c", 0.123, 0.6698, 0.7568], ["O", "4c", 0.1317, 0.8761, 0.993], ["O", "4c", 0.1519, 0.1361, 0.7811], ["O", "4c", 0.1534, 0.6302, 0.5256], ["O", "4c", 0.1565, 0.4112, 0.0219], ["O", "4c", 0.1591, 0.9171, 0.2917]], "relaxed_in": "r²SCAN", "starting_structure": "a guess, made by putting other elements into another crystal's structure, and relaxing or resizing it with learned potentials"}, "values": {"band_gap_eV": 5.19, "gap_type": "indirect", "valence_top_at": "near k = (0.75, 0, −0.13)", "conduction_bottom_at": "Γ", "least_direct_gap_eV": 5.32, "least_direct_gap_at": "Γ", "band_gap_with_spin_orbit_eV": 5.16}, "ground_state": {"method": "r²SCAN", "program": "dft", "energy_above_hull_meV_per_atom": 22, "band_gap_eV": 4.17, "magnetic_order": "none"}, "notes_on_the_results": {"notes": ["The gap with spin–orbit coupling is HSE06's, less the 0.03 eV that the coupling takes from the gap in r²SCAN on this structure."], "on_the_method": {"known_error": "In our tests on crystals other than halides to which it gave 4 to 6 eV, HSE06 missed 14 measured band gaps by 0.4 eV on average, nearly always too narrow, and 28 edges of absorption by as much, either way."}}, "run_times": {"this_property": ["HSE06 single point with band energies (40 atoms, 2×2×2 k-mesh, bands at 1 k-point): 38 s on 16 vCPUs (AMD EPYC).", "r²SCAN+SOC single point with band energies (40 atoms, 24 k-points, with a search for the band edges over many further k-points): 3.2 min on 16 vCPUs (AMD EPYC).", "Together these used 62 vCPU-minutes.", "Of these, the runs added for a study of the band edges with spin–orbit coupling (methods run: r²SCAN+SOC) used 51 vCPU-minutes.", "A calculation may also rest on runs that weren't added for it."]}}